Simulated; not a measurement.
{"formula": "Re3IBr8", "space_group": "Cm", "property": "magnetic ground state among collinear orders", "method": {"name": "r²SCAN+rVV10", "program": "dft", "known_error": "On insulators without a U in our tests, it told rightly whether a magnet has a net moment or is an antiferromagnet in 124 of 135, missed measured ordered moments by 0.4 μB on average, and gave an order to 9 of 22 that really have none. Its competing phases and elements may have used any of our builds. Put on one zero, their energies agreed within 0.13 meV per atom in nine of ten, but about one magnetic run in fifty ended in another state."}, "notes": ["The values leave out spin–orbit coupling."], "caution": "Some of these results are doubtful; see the notes after them.", "structure": {"cell": {"a": 16.159, "b": 10.6, "c": 9.837, "beta": 118.48}, "sites": [["Re", "2a", 0, 0, 0], ["Re", "2a", 0.2949, 0, 0.2541], ["Re", "4b", 0.3865, 0.3853, 0.7735], ["Re", "4b", 0.4094, 0.1147, 0.4814], ["I", "4b", 0.2833, 0.2577, 0.2408], ["Br", "2a", 0.1411, 0, 0.9552], ["Br", "2a", 0.1532, 0, 0.2992], ["Br", "2a", 0.3705, 0, 0.0933], ["Br", "2a", 0.5299, 0, 0.7251], ["Br", "2a", 0.7676, 0, 0.5306], ["Br", "2a", 0.9249, 0, 0.1605], ["Br", "4b", 0.0049, 0.2409, 0.0062], ["Br", "4b", 0.0306, 0.3387, 0.4115], ["Br", "4b", 0.2645, 0.339, 0.8411], ["Br", "4b", 0.3144, 0.1583, 0.6198], ["Br", "4b", 0.4842, 0.34, 0.6409]], "relaxed_in": "r²SCAN+rVV10", "starting_structure": "a guess, made by putting other elements into another crystal's structure, and relaxing or resizing it with learned potentials"}, "values": {"magnetic_order": "none", "kind_of_order_is_decided_in_this_method": true, "net_moment_μB_per_formula_unit": 0.0}, "ground_state": {"method": "r²SCAN+rVV10", "program": "dft", "energy_above_hull_meV_per_atom": 0}, "notes_on_the_results": {"notes": ["No lower state came from starting with parallel or opposed spins.", "At its size, the gap in r²SCAN+rVV10 is typically 20 to 40% too narrow, by our tests, and can be under half the real one."]}}